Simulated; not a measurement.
{"formula": "Zr8RhPd3", "space_group": "P4/mmm", "property": "plasma frequency and Fermi velocity", "method": {"name": "r²SCAN", "program": "The DFT code and BoltzTraP2 26.3.1", "known_error": "In our tests on 28 metals, its plasma frequencies missed the measured ones by 13% in the median and were mostly too high, most of all in the magnets Fe and FeSn, at 1.7 and 2.6 times the measured."}, "notes": ["BoltzTraP2 interpolated the bands from 240 irreducible k-points. The sums over the Fermi surface are at 300 K, without spin–orbit coupling. The plasma frequency is Drude's, unscreened. All electrons are taken to have one mean free path λ, which isn't calculated. Correlations that make electrons heavier are left out."], "values": {"plasma_frequency_eV": 3.86, "rms_fermi_velocity_1e5_m_per_s": 4.07, "resistivity_times_mean_free_path_1e-16_ohm_m2": 14.5, "lowest_plasma_frequency_eV": 2.66, "highest_plasma_frequency_eV": 4.33, "resistivity_times_mean_free_path_along_best_axis_1e-16_ohm_m2": 11.9, "resistivity_times_mean_free_path_along_worst_axis_1e-16_ohm_m2": 26.2}, "structure": {"cell": {"a": 3.322, "c": 21.574}, "sites": [["Zr", "2g", 0, 0, 0.1693], ["Zr", "2g", 0, 0, 0.327], ["Zr", "2h", 0.5, 0.5, 0.0752], ["Zr", "2h", 0.5, 0.5, 0.4212], ["Rh", "1a", 0, 0, 0], ["Pd", "1b", 0, 0, 0.5], ["Pd", "2h", 0.5, 0.5, 0.2483]], "relaxed_in": "r²SCAN", "starting_structure": "a guess, made by putting other elements into another crystal's structure, and relaxing or resizing it with learned potentials"}, "ground_state": {"method": "r²SCAN", "program": "dft", "energy_above_hull_meV_per_atom": 3, "magnetic_order": "none"}, "notes_on_the_results": {"notes": ["The plasma frequency is 4.33 eV in the ab plane and 2.66 along c, with a root mean square of 3.86. On their own k-mesh, these sums have 0.68 states per eV and atom at the Fermi level.", "The resistivity times λ is 11.9 × 10⁻¹⁶ Ω m² in the ab plane and 26.2 along c, with a harmonic mean of 14.5."]}, "run_times": {"this_property": ["r²SCAN single point with band energies (12 atoms, 196 k-points, bands at 56 k-points): 32 s on 4 vCPUs (AMD EPYC).", "r²SCAN single point with band energies, 4 runs (12 atoms, 196 k-points): from 11 s (bands at 108 k-points) to 32 s (bands at 320 k-points) on 16 vCPUs (AMD EPYC), summing to 93 s.", "BoltzTraP2, band interpolation and Boltzmann transport, 3 runs (12 atoms, 10 bands): from 5 s (56 irreducible k-points) to 5 s (240 irreducible k-points) on 4 vCPUs (AMD EPYC), summing to 15 s.", "Together these used 28 vCPU-minutes."]}}